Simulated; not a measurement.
{"reaction": "WOCl4 + SiH4 → WO(SiH3)Cl3 + HCl", "what": "Silylation in the gas: the SiH3 of SiH4 takes the place of Cl on W, and that leaves with its H.", "about": "One reaction of two uncharged molecules in the gas. The first is a precursor for atomic layer or chemical vapour deposition, a fragment of one or the product of its earlier exchanges, and the other a co-reactant, etchant, by-product or radical that it may meet. Such reactions run where doses overlap, and are only analogues of those on a surface. The reaction was listed by rule, so the same pair may react faster in another way, and its molecules may never have been made. Each is taken as a monomer, though some, such as BH3 and many of Al's, dimerise. Formulas show which atoms are joined, and no multiple bonds.", "method": {"program": "PySCF 2.15.1, in Gaussian basis sets with density fitting. Elements beyond Kr have scalar-relativistic core potentials, and lighter ones no relativity.", "search": "The learned potential OrbMol-v2 searched each molecule's shapes, conformers and spins. It sought the path from random guesses with the bonds half made, and by drawing the free molecules together, and followed each saddle down on both sides. Isomers of one complex are taken to interconvert freely.", "structures": "The lowest few forms of each molecule and the lowest path's saddles were relaxed in ωB97X-D3(BJ), in def2-TZVP with def2-SVP on C and H. So were that path's intermediates, and the reactants' complex and the deepest one where the potential binds them by over 34 kJ/mol, in one whole spin. That functional also gave the harmonic vibrations (by finite differences), the dipoles, the Mayer bond orders and the Hirshfeld charges, whose free atoms are spherical, spin-restricted Hartree–Fock ones. A structure that is marked as repeated is ωB97X-V's instead, as are its vibrations.", "energies": "Single points on those structures in def2-TZVPD, with no counterpoise correction. ωB97M-V is the main method, and each molecule has the spin that is lowest in it. Open shells are unrestricted, and so is a singlet saddle, pair's complex or molecule with a partly filled d shell, where ωB97X-D3(BJ) finds that lower. Those states were tested for stability only in that functional, from which the others start. The d⁰ molecules of Cr, Ru and Os were tested too, unless a doubt says otherwise, but are taken as open shells only where all four functionals prefer that by 8 kJ/mol or more, since exact exchange favours it. Other singlet molecules are restricted and untested. r²SCAN has no exact exchange, and usually puts barriers too low. Spin–orbit coupling is left out, but for the levels of free O, OH and halogen atoms, which are from separate first-order PBE0 runs in our DFT code.", "CCSD(T)": "On restricted Hartree–Fock orbitals with a frozen core, in def2-TZVPP, plus MP2's change on going to def2-QZVPP. It isn't extrapolated to a complete basis. Transition metals' outer s and p shells, and the d shells of Ga to Br and In to I, are correlated in these valence bases with no counterpoise correction, which overbinds their saddles and complexes (by up to 26 kJ/mol, or 39%, in a few tests in MP2).", "thermal_terms": "Ideal gases at 1 bar, of rigid rotors with unscaled harmonic vibrations, each in one conformer. The entropy of modes under about 100 cm⁻¹ is damped by Grimme's formula. All the methods share these terms.", "rates": "Transition-state theory from the free reactants over each saddle, with Eckart's tunnelling. That is in series with their meeting, as hard spheres 5 Å across, and with the products' parting, by detailed balance with such a meeting (or for a single product, with its falling apart at kT/h). They're forward rates, in the limit of high pressure, with any complex in a steady state. An error of 10 kJ/mol changes one eightfold at 300 °C. The shared entropies' error can be tenfold too, and isn't in the spread."}, "known_errors": ["Against measurements on small molecules, ωB97M-V missed three of our five marks. Its reaction enthalpies are off by 7 kJ/mol on average (8%) in 27 cases with no transition metal, which passed, and by 20 (24%) in 14 with one, which missed. Its 16 rates of abstraction are off threefold on average, which passed. Its 12 other rates are off twentyfold, and their changes between like cases by 106%, which missed. The worst are its only two of transition metals: Ti(NMe2)4 with NH3 is ten million times too slow, for no known reason, and Fe(CO)4 with H2, which changes spin, 20,000 times too fast. Its 20 activation energies are off by 7 kJ/mol (42%), which missed. In that order CCSD(T), which lacks that Ti case, is off by 6%, 16%, elevenfold, eightfold and 21%. Four more cases have no calculated rate. Nearly all the rates are of silanes and germanes, and none is of Mo, W, Ru, Rh or Ir, nor of an exchange between centres, a silylation, an addition to an oxo or a transfer of O.", "In 47 random cases with a rate, most of them small, a separate search from other random starts gave one over ten times higher in 1 (2%), by 300,000 times, and over ten times lower in 2.", "DFT refines only the potential's lowest saddle for a stage, unless that fails. "], "molecules": {"WOCl4": {"spin": "singlet", "reacting_bonds": ["W–Cl 2.28 Å, order 1.10"], "charges_e": ["W +0.69"], "dipole_D": 0.46, "symmetry_number": 4}, "SiH4": {"spin": "singlet", "reacting_bonds": ["H–Si 1.48 Å, order 0.96"], "dipole_D": 0.0, "symmetry_number": 12}, "WO(SiH3)Cl3": {"spin": "singlet", "reacting_bonds": ["W–Si 2.57 Å, order 0.90"], "charges_e": ["W +0.58"], "dipole_D": 0.8, "symmetry_number": 1}, "HCl": {"spin": "singlet", "reacting_bonds": ["H–Cl 1.28 Å, order 0.99"], "dipole_D": 1.26, "symmetry_number": 1}}, "reaction_enthalpy_at_298_K_kJ_mol": {"ωB97M-V": 59.9, "PW6B95-D3(BJ)": 66.6, "PBE0-D3(BJ)": 61.6, "r²SCAN-D4": 80.6, "CCSD(T)": 64.4, "range": "20.7 kJ/mol, 31% of their mean size", "signs": "agree"}, "of_which_zero_point_kJ_mol": -1.0, "reaction_entropy_at_298_K_J_mol_K": 17.1, "ωB97M-V_reaction_free_energy_at_1_bar_kJ_mol": {"100 °C": 53.6, "200 °C": 51.9, "300 °C": 50.1, "400 °C": 48.1}, "paths": [{"whole_spin": "singlet", "tries": 192, "path": "The lowest found. A lower one may exist.", "stages": [{"repeated": "So it was repeated in ωB97X-V, which gave any structure and vibrations here. ", "saddle_between": "the reactants' complex and the products' complex, by descents in DFT", "imaginary_mode_cm-1": "877i", "enthalpy_over_the_free_reactants_at_298_K_kJ_mol": {"ωB97M-V": 134.9, "PW6B95-D3(BJ)": 126.1, "PBE0-D3(BJ)": 114.8, "r²SCAN-D4": 120.8, "CCSD(T)": 129.5, "range": "20.1 kJ/mol, 16% of their mean size", "signs": "agree"}, "of_which_zero_point_kJ_mol": -2.0, "entropy_at_298_K_J_mol_K": -133.2, "parting": ["W–Cl 2.70 Å, order 0.50", "H–Si 1.80 Å, order 0.32"], "forming": ["W–Si 2.82 Å, order 0.56", "H–Cl 1.61 Å, order 0.38"], "other_bonds_between_the_two": ["W–H 2.00 Å, order 0.20"], "charge_on_the_first_reactants_atoms_e": -0.1, "structure_Å": "W 0.00 0.00 0.00; Cl 1.65 0.98 -1.18; Cl -1.28 -0.07 -2.38; Cl -1.35 1.81 0.38; Cl 0.42 -2.21 -0.46; O 0.58 -0.07 1.56; Si -2.48 -1.22 0.59; H -3.67 -0.35 0.45; H -2.04 -1.31 2.00; H -1.70 -0.56 -0.90; H -2.69 -2.56 0.00"}]}], "rates": {"°C": [100, 200, 300, 400], "log10_rate_constant_cm3_per_molecule_and_s": {"ωB97M-V": [-32.0, -28.0, -25.2, -23.3], "PW6B95-D3(BJ)": [-30.8, -27.0, -24.4, -22.6], "PBE0-D3(BJ)": [-29.2, -25.7, -23.4, -21.7], "r²SCAN-D4": [-30.1, -26.4, -24.0, -22.2], "CCSD(T)": [-31.3, -27.4, -24.8, -22.9], "range": [2.8, 2.3, 1.8, 1.6]}, "ωB97M-V_log10_chance_per_collision": [-22.7, -18.6, -15.9, -14.0], "ωB97M-V_limited_at_300_°C_by": "a saddle", "ωB97M-V_tunnelling_factor_at_the_highest_saddle": [1.7, 1.4, 1.2, 1.2]}, "run_times": ["search over shapes, conformers and spins, with the learned potential OrbMol-v2, 4 runs (2 to 9 atoms): 10 to 29 s each on 4 vCPUs (AMD EPYC, Intel Xeon).", "ωB97X-D3(BJ) relaxations and vibrations, and single points in four functionals, in PySCF, 2 runs (6 to 9 atoms): 356 to 566 s each on 8 vCPUs (AMD EPYC).", "ωB97X-D3(BJ) relaxations and vibrations, and single points in four functionals, in PySCF, 2 runs (2 to 5 atoms): 8 to 24 s each on 4 vCPUs (AMD EPYC).", "search for a reaction's path, with the learned potential OrbMol-v2, 2 runs (11 atoms): 267 to 426 s each on 16 vCPUs (AMD EPYC).", "ωB97X-D3(BJ) saddle search and vibrations, and single points in four functionals, in PySCF (11 atoms): 1,984 s on 8 vCPUs (AMD EPYC).", "ωB97X-V saddle search and vibrations, and single points in four functionals, in PySCF (11 atoms): 1,719 s on 32 vCPUs (AMD EPYC).", "CCSD(T) in a triple-zeta basis, and MP2 in that and a quadruple-zeta one, in PySCF, 2 runs (9 to 11 atoms): 1,340 to 1,951 s each on 16 vCPUs (AMD EPYC).", "CCSD(T) in a triple-zeta basis, and MP2 in that and a quadruple-zeta one, in PySCF (6 atoms): 892 s on 8 vCPUs (AMD EPYC).", "CCSD(T) in a triple-zeta basis, and MP2 in that and a quadruple-zeta one, in PySCF, 2 runs (2 to 5 atoms): 4 to 38 s each on 4 vCPUs (AMD EPYC)."]}